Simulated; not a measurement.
{"property": "migration barrier, by several methods", "host": "KCl", "host_structure": "rock-salt", "defect": "vacancy of Cl", "charge": 1, "unpaired_electrons": 0, "definition": "One hop of an atom of Cl into the fully charged vacancy, over the shortest distance between two sites of that element (in r²SCAN's perfect crystal, 4.45 Å), counted from the lower of its two ends. It had one elastic band, and no other path or form was sought, so it needn't be the barrier to long-range diffusion. That charge needn't be the stable one.", "in_every_method": "The structures are r²SCAN's, in fixed supercells on the host's r²SCAN lattice, and the other methods' values are at those. A method shares the doubts of those that it builds on. There is no zero-point, thermal or spin–orbit term, and the two functionals have no added dispersion term. The supercells have no spin polarisation. A charged cell has a uniform background, and no correction, which would nearly cancel in a barrier.", "check_against_measurements": "The measured barriers were in cubic halides, LiH, MgO and SrTiO₃, and all but one were under 1 eV, so they say little of other oxides, nitrides or higher charges, whose errors may be several times as large.", "methods": [{"method": "r²SCAN", "program": "dft", "how": "Plane-wave PAW DFT at 520 eV, in 216 sites. The structures were relaxed with Γ alone, and the value is from single points with one mean-value k-point.", "known_error": "It missed 18 measured barriers of vacancies in simple salts and oxides by 0.10 eV on average (at worst 0.34 too low).", "barrier_eV": 0.69, "energies_of_the_band's_images_as_relaxed_eV": [0.0, 0.12, 0.49, 0.69, 0.49, 0.12, 0.0]}, {"method": "HSE06", "program": "dft", "how": "r²SCAN's value, plus the change from r²SCAN to HSE06 in self-consistent single points, in 64 sites at 520 eV with one mean-value k-point.", "known_error": "It missed 18 measured barriers of vacancies in simple salts and oxides by 0.12 eV on average (at worst 0.38 too low).", "barrier_eV": 0.66}, {"method": "RPA+ on r²SCAN's orbitals", "program": "dft", "how": "r²SCAN's value, plus the change from r²SCAN to exact exchange with random-phase correlation and a local short-range correction, evaluated once on r²SCAN's orbitals. That is for the whole cell of 64 sites at 500 eV, without the cores' correlation, at the one k-point (½, ½, 0).", "known_error": "It missed 18 measured barriers of vacancies in simple salts and oxides by 0.09 eV on average (at worst 0.33 too low). Another k-point moved its change by up to 0.24 eV in a test with a small gap, and by 0.03 or less in four others.", "barrier_eV": 0.74, "each_run_with_its_scf": ["16.0 minutes on 32 vCPUs, with 16 GiB", "13.1 minutes on 32 vCPUs, with 16 GiB"]}, {"method": "RPA+ on HSE06's orbitals", "program": "dft", "how": "HSE06's value, plus the change from HSE06 to exact exchange with random-phase correlation and a local short-range correction, evaluated once on HSE06's orbitals. That is for the whole cell of 64 sites at 500 eV, without the cores' correlation, at the one k-point (½, ½, 0).", "known_error": "It missed 18 measured barriers of vacancies in simple salts and oxides by 0.09 eV on average (at worst 0.34 too low). Other k-points moved its change by up to 0.05 eV in five hops in Si and Ge.", "barrier_eV": 0.73, "each_run_with_its_scf": ["16.9 minutes on 32 vCPUs, with 20 GiB", "15.9 minutes on 32 vCPUs, with 20 GiB"]}, {"method": "CCSD(T) embedded in RPA+", "program": "dft", "how": "The value in RPA+ on HSE06's orbitals, plus the change when coupled cluster with singles, doubles and perturbative triples replaces it for 64 electrons on and around 1 Cl and 7 K, in the same cell and at the same k-point. It keeps about 8 to 11 virtual natural orbitals for each occupied one, with an MP2 correction for more. The rest of the crystal stays in RPA+.", "known_error": "It missed 18 measured barriers of vacancies in simple salts and oxides by 0.09 eV on average (at worst 0.34 too low). A larger region or more virtual orbitals moved it by up to 0.03 eV in five simple closed-shell hops.", "barrier_eV": 0.73, "each_run_with_its_scf_and_rpa": ["52.9 minutes on 32 vCPUs, with 42 GiB", "48.9 minutes on 32 vCPUs, with 38 GiB"]}], "warnings_in_those_runs": {"correlation_precision": "With these settings, the correlated method runs partly below double precision."}, "structures": {"about": "r²SCAN's places in the smaller cell, in Å, of the atoms near the change, at the minimum and then at the saddle, where like atoms are paired by nearness. A star marks CCSD(T)'s region.", "unit_cell_ang": [[6.298, 0.0, 0.0], [0.0, 6.298, 0.0], [0.0, 0.0, 6.298]], "supercell_ang": [[12.597, 0.0, 0.0], [0.0, 12.597, 0.0], [0.0, 0.0, 12.597]], "atoms": ["Cl* 0.00 0.00 0.00 → -1.52 0.15 1.52", "K* -3.09 0.00 -0.24 → -3.52 0.01 -0.48", "K* 0.24 0.00 3.09 → 0.48 0.01 3.52", "K* 0.07 3.16 -0.07 → -0.12 3.14 0.12", "K* 0.07 -3.16 -0.07 → -0.09 -3.20 0.09", "K* 0.08 0.00 -3.21 → 0.01 0.00 -3.20", "K* 3.21 0.00 -0.08 → 3.20 0.00 -0.01", "K* -3.09 3.34 3.09 → -2.92 3.14 2.92"]}, "run_times": ["r²SCAN relaxation of the crystal, in the DFT code (8 atoms): 19 s on 16 vCPUs (AMD EPYC).", "r²SCAN relaxation, in the DFT code, 4 runs (63 to 215 atoms): 17 to 84 s each on 16 vCPUs (AMD EPYC).", "r²SCAN elastic band, in the DFT code, 2 runs (63 to 215 atoms): 51 to 211 s each on 32 vCPUs (AMD EPYC).", "r²SCAN single point, in the DFT code, 4 runs (63 to 215 atoms): 11 to 92 s each on 16 vCPUs (AMD EPYC).", "HSE06 single point, in the DFT code, 2 runs (63 atoms): 60 to 69 s each on 16 vCPUs (AMD EPYC).", "RPA+ single point on r²SCAN's orbitals, in the DFT code, 2 runs (63 atoms): 790 to 961 s each on 32 vCPUs (AMD EPYC).", "RPA+ single point on HSE06's orbitals, in the DFT code, 2 runs (63 atoms): 957 to 1,013 s each on 32 vCPUs (AMD EPYC).", "CCSD(T) within RPA+ single point on HSE06's orbitals, in the DFT code, 2 runs (63 atoms): 2,938 to 3,174 s each on 32 vCPUs (AMD EPYC)."]}